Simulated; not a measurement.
{"film": "amorphous InGaZnO₄", "defect": "an added O₂ molecule", "series": "O₂ molecules in amorphous InGaZnO₄, from site to site", "method": "Plane-wave PAW DFT in our DFT code, at the one k-point (¼, ¼, ¼) and at the film's own fixed lattice. r²SCAN found the structures, with the middle of a smooth cutoff at 330 eV in the searches and then at 540 eV. HSE06, DD-PBE0 and HISS are single points at those structures, at 510 eV. DD-PBE0 has 1/ε∞ = 0.276 of exact exchange, by the film's calculated ε∞, and HISS is a double range-separated hybrid. An even number of electrons was relaxed without spin, and then tested for a lower magnetic state in r²SCAN, but not in the hybrids. \"HSE06, relaxed\" is no single point, but has each structure converged again in HSE06. At each charge DFT relaxed starting structures about the site. Where a first round of those gave a form of the wanted sort, with an even number of electrons, a learned potential proposed more. The lowest form of that sort was taken, which needn't be the lowest in the cell. Where hops were searched, it then settled, step by step, into any lower minimum that it reaches with its charge kept, either over less than 0.2 eV or, if that minimum is no hop away, by a way no higher than its lowest hop. The film wasn't annealed about it. The two added O stay bonded: as a molecule at 0, a superoxide at −1 and a peroxide at −2. Unlike other even forms, the molecule was relaxed with spin, as a triplet, and has to keep at least 1.4 of its spin of 2 on its own atoms. Two separate added O may lie lower, and so may the charge −4, as two oxide ions. The first starts lay within about 3.5 Å of the chosen O, and were followed wherever they relaxed to. No dispersion correction was added, which would lower a molecule's energy in the film. Its turning and rattling are treated as harmonic vibrations, which is crude in a wide void. A hop moves the defect by over 1.5 Å, or changes which anions are bonded to each other. It keeps its charge all the way, and in r²SCAN has a barrier back of at least 0.15 eV. Ways on which the charge leaves for a band weren't aimed at, and don't count. A hop may only cross the void that it's in, and leaving that can take several times as much, so the lowest doesn't show how mobile it is. It starts beside its cell's widest void, so the barriers to leaving that are probably higher than those between narrower places. Only the triplet's moves to other voids were aimed at, and at most sites only to those in which the molecule has at least 1.6 of its spin. That shuts out narrow voids, and any where it shares its spin with the film's O. A way counts if it keeps 1.4 at every minimum, though it may have less at a saddle. Splitting, or bonding to the film's O as a singlet, may be easier. A hop's barrier is r²SCAN's highest saddle over the start, with no zero-point energy or correction for images. Where it has several, those within 0.1 eV of that one were tested too, and some lower ones, as where its prefactor is large. Its rate adds the waiting time over any of them that lengthens the wait by a quarter or more in some method. An untested one may still be the slowest. A rate is along that one way, and counts no time in any minimum but the start. A hop's end may fall further. A single hop may be undone, so these aren't the activation energies of diffusion. Climbing-image nudged elastic bands (NEBs) ran towards the likeliest neighbouring minima. A saddle was sought at each hump, and any that converged was relaxed down both sides, until saddles, or NEBs with no hump, joined the two ends, or a few rounds had run. The lowest hops found are given, with each sort of end in turn. Rates are from harmonic transition-state theory with quantum modes and no thermal expansion, times Skodje and Truhlar's tunnelling factor for a parabolic barrier. A prefactor is one saddle's rate divided by exp(−barrier/kT), so it includes the zero-point energy, which the barrier leaves out. Every method's rate has r²SCAN's prefactor, in which any other mode within 15 cm⁻¹ of zero counts as 15. The modes are the whole cell's, at the lower cutoff. Structures and charges are r²SCAN's. A way that was still unjoined after a few rounds of NEBs was dropped, unless those put it under every joined hop, in which case more were run. In, Ga and Zn count as bonded to O, F or N within 2.65, 2.35 and 2.5 Å, and to Cl within 0.35 more. Two anions are bonded within 2.1 Å, or 2.3 with Cl. A metal's count of O leaves out an added O₂. Its bond to O is broken or made if it passes that length by 0.15 Å on both sides.", "film's_making": "The film is modelled by 8 cubic, periodic and stoichiometric cells of 168 atoms, with no surface and no hydrogen of their own. A learned potential cooled each from a melt, at 10 K/ps from 1,900 to 700 K, at no pressure. r²SCAN relaxed the cells to zero pressure, though a cube keeps a shear stress of about 1 GPa, and aged them: it put a vacancy (neutral, and +2) or a proton at each O, or a hydride beside each metal atom, relaxed, undid that and relaxed again, and kept any form that was over 0.04 eV lower with no O–O or metal–metal bond. A wider search can still find lower ones. A sputtered or ALD film isn't made so, and its structure may differ.", "known_errors": "At 14 sites of seven such defects in two compositions, r²SCAN's search was repeated with about twice the starts and paths. Two, of F and Cl in an O's place, found lower starts and hadn't ended. Of the others' 14 lowest barriers, eight stayed within 0.05 eV, and six fell, by 3 to 23%, so a lower hop is often missed. Converged again in cells four times as large, in r²SCAN at the lower cutoff, 13 barriers moved by 0.06 eV (root mean square; 4% of their mean), and one of them by about 20%. Another, which moves 26 atoms, didn't converge there. At the same structures, 94 r²SCAN barriers, none of them O₂'s, differed in VASP by 0.05 eV (root mean square; 4% of their mean), and the oxide ion's by 9%. Against the RPA at the same structures, 131 barriers of F, Cl, N₂ and the oxide ion differed by 8% in r²SCAN, 4% in HSE06, 5% in DD-PBE0 and 14% in HISS (root mean squares, over their mean of 1.3 eV). These defects' prefactors weren't tested, and nor was the harmonic approximation.", "lab_check": "We know of no measured barrier or rate that is surely this defect's, so these values are unchecked.", "cell": {"atoms": "In24 Ga24 Zn24 O96", "side_Å": 12.84, "film's_density_g/cm³": 5.84}, "site": "cell 5, site 86, an O that was chosen beside its cell's widest void", "charges": [{"charge": "0", "start": {"it_is": "a triplet O₂ molecule", "bonds": ["O–O at 1.224 Å"], "its_anions": [{"atom": "O", "its_metals_(and_how_many_O_each_has)": "Zn at 2.47 Å (4 O)", "Bader_charge_e": -0.07, "spin": 0.88}, {"atom": "O", "its_metals_(and_how_many_O_each_has)": "In at 2.52 Å (6 O), In at 2.59 Å (5 O)", "Bader_charge_e": -0.17, "spin": 0.78}]}, "other_charges'_lowest_forms,_with_electrons_at_the_conduction_edge": {"−1": {"away_Å": 0.2, "over_this_start,_with_that_move_but_no_barrier_eV": {"r²SCAN": -0.68, "HSE06": -0.93, "DD-PBE0": -1.33, "HISS": -1.35}}, "−2": {"away_Å": 4.8, "over_this_start,_with_that_move_but_no_barrier_eV": {"r²SCAN": -1.03, "HSE06": -1.57, "DD-PBE0": -2.4, "HISS": -2.51, "HSE06, relaxed": -1.62}}}, "search": "12 relaxations at neighbouring places, 9 NEBs and 11 saddles, some of which may be the same", "hops": [{"hop": "O₂ moves to another place", "its_move_Å": 3.06, "saddles_on_the_way": 1, "film's_change": {"furthest_move": "O by 3.65 Å", "move_over_0.5_Å": "2 O"}, "saddle": {"its_unstable_mode_moves_most": "O", "bonds": ["O–O at 1.248 Å"], "its_anions": [{"atom": "O", "its_metals_(and_how_many_O_each_has)": "none", "Bader_charge_e": -0.09, "spin": 0.87}, {"atom": "O", "its_metals_(and_how_many_O_each_has)": "Zn at 2.27 Å (4 O), In at 2.45 Å (6 O)", "Bader_charge_e": -0.23, "spin": 0.69}], "moving_O's_metals": "Zn at 2.27 Å (4 O), In at 2.45 Å (6 O)", "atoms_within_3.5_Å_of_the_moving_O_xyz": "O 0.00 0.00 0.00; O -1.01 -0.47 0.56; Zn -0.07 -1.17 -1.95; In 1.27 -1.60 1.36; O -1.63 0.11 -1.84; O 0.78 -2.36 -0.54; O 0.26 0.07 2.53; Ga -0.16 1.76 1.90; Ga -1.55 1.90 -1.08; O -1.72 2.01 0.84; O -0.07 2.93 -1.28; O 1.73 -0.85 -2.63; O 1.27 2.76 1.37; Ga -3.05 -0.90 -1.16", "imaginary_wavenumber_cm⁻¹": 89}, "end": {"it_is": "a triplet O₂ molecule", "bonds": ["O–O at 1.230 Å"], "its_anions": [{"atom": "O", "its_metals_(and_how_many_O_each_has)": "Zn at 2.46 Å (5 O)", "Bader_charge_e": -0.16, "spin": 0.74}, {"atom": "O", "its_metals_(and_how_many_O_each_has)": "In at 2.45 Å (6 O)", "Bader_charge_e": -0.16, "spin": 0.82}]}, "end_over_the_start_eV": {"r²SCAN": 1.09, "HSE06": 1.2, "DD-PBE0": 1.23, "HISS": 1.36, "HSE06, relaxed": 1.19}, "barrier_eV": {"r²SCAN": 1.37, "HSE06": 1.54, "DD-PBE0": 1.57, "HISS": 1.74, "HSE06, relaxed": 1.49}, "barrier's_range_across_methods": {"eV": 0.37, "percent_of_their_mean": 24}, "zero-point_change_eV": -0.02, "rates": {"100 °C": {"prefactor_THz": 2.0, "log10_of_the_rate_per_second": {"r²SCAN": -6.2, "HSE06": -8.4, "DD-PBE0": -8.9, "HISS": -11.2, "HSE06, relaxed": -7.8}, "range_in_decades": 5.0}, "250 °C": {"prefactor_THz": 1.7, "log10_of_the_rate_per_second": {"r²SCAN": -1.0, "HSE06": -2.6, "DD-PBE0": -2.9, "HISS": -4.6, "HSE06, relaxed": -2.1}, "range_in_decades": 3.6}, "400 °C": {"prefactor_THz": 1.5, "log10_of_the_rate_per_second": {"r²SCAN": 1.9, "HSE06": 0.7, "DD-PBE0": 0.4, "HISS": -0.9, "HSE06, relaxed": 1.1}, "range_in_decades": 2.8}}}], "notes": ["In r²SCAN, HSE06, DD-PBE0, HISS and relaxed HSE06, another charge's lowest form lies under the top of every hop that was found, so it may sooner change its charge in a film that has free electrons. Doing so in place may take more."]}], "note_on_the_runs": "A run of rough relaxations has up to four, with the time of all and the steps of the longest.", "run_times": ["rough r²SCAN relaxations of a search, in our DFT code, 3 runs (170 atoms): 2,143 to 2,841 s each on 8 vCPUs (Intel Xeon).", "rough r²SCAN bands, with their saddles and descents, in our DFT code, 9 runs (170 atoms): 198 to 18,725 s each on 8 vCPUs (AMD EPYC, AMD EPYC 9755, Intel Xeon).", "r²SCAN saddle search and single point, in our DFT code (170 atoms): 536 s on 16 vCPUs (AMD EPYC).", "single points in HSE06, DD-PBE0, HISS, with the search for lower states, in our DFT code, 2 runs (170 atoms): 266 to 344 s each on one H100.", "HSE06 saddle search and single point, in our DFT code (170 atoms): 171 s on one H100.", "r²SCAN relaxation and single point, in our DFT code (170 atoms): 789 s on 16 vCPUs (Intel Xeon).", "HSE06 relaxation and single point, in our DFT code (170 atoms): 97 s on one H100.", "the whole cell's rough r²SCAN force constants, by finite differences, in our DFT code, 2 runs (170 atoms): 329 to 367 s each on one H100."]}